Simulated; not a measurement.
{"property": "how strain changes a point defect's energies", "host": "α-Al2O3", "formula": "Al2O3", "defect": "La on a site of Al paired with Zr on a site of Al", "symbol": "La_Al–Zr_Al", "method": "Plane-wave PAW DFT, in a supercell of 190 sites with one k-point away from Γ, Gaussian smearing of 0.01 eV and no symmetry, at 0 K and without vibrations, dispersion or spin–orbit coupling. Each charge starts from its own lowest site, structure and spin, which a search of many sites, rebonded shapes and random moves had found in r²SCAN and HSE06, without strain and with an older build. HSE06 relaxed the atoms to 0.005 eV/Å without strain, and to 0.01 at each strain of the series. DD-r²SCAN and r²SCAN each moved the atoms again, without strain. Each method has its own lattice and elastic constants, and its cutoff's middle is 510 eV in HSE06, 570 eV in DD-r²SCAN and 570 eV in r²SCAN. DD-r²SCAN is a dielectric-dependent global hybrid on r²SCAN, whose 32.2% of exact exchange is the inverse of r²SCAN's optical permittivity. G₀W₀ gives only the slope of the host's gap, on r²SCAN's orbitals and lattice and among 4×4×4 k-points. Each relaxed cell was searched for lower electronic states, with an open shell's net spin held. A strained one starts from the unstrained structure and magnetic order, so another form may come lower under strain. Dipoles come from the stress less the perfect supercell's, averaged over the defect's own symmetry. Charged formation energies have Kumagai and Oba's correction, with r²SCAN's static permittivity and its slope in the strain. Their dipoles take the band edge's own slope, in place of the program's estimated offset.", "known_error": "Against measurements, and as a share of their mean size, HSE06 missed the volumes of 12 dopants in Si, Ge, GaAs and diamond by 20% on average, the pressure shifts of 16 levels in Si, Ge, GaAs and InP by 19%, and the traceless dipoles of 6 defects in Si and diamond by 26%, with every clear sign right. Most of those levels' shifts are largely the band's own. No other host was checked, and so no oxide or nitride.", "definitions": "Strain and stress are positive in tension. The conventional cell's a lies along x and its b in the plane of x and y, and tensors are listed as xx, yy, zz, yz, xz and xy. The elastic dipole is minus the formation energy's slope in the strain, with the atoms' chemical potentials fixed. The relaxation volume is that energy's slope in the pressure, where 1 Å³ is 6.24 meV/GPa. It's the crystal's change of volume at a fixed number of sites. An atom's listed neighbours are only its nearest, and may leave out bonds that are over about a tenth longer. A charged defect's values depend on where its electrons go, and have the Fermi level tied to the valence band's top unless they name the conduction band. Where a strain splits either edge, dipoles and slopes take its mean, while the series takes the highest valence state and the lowest conduction one. Under biaxial strain the crystal is a film on the named plane with a free face, and under uniaxial stress a bar along the named direction with free sides, both by linear elasticity. Slopes are for the printed orientation under each equivalent plane or direction. The series takes at each sign the one that lowers the energy most, as if the defect could turn. Each charge is oriented and turned by itself, so the difference of two charges' printed slopes needn't be a level's. The values hold only for the printed form and its copies under the host's symmetry. Any form on an unlike site or along an unlike bond wasn't strained, though it can lie close in energy and have slopes of the other sign.", "notes": ["By the search it can also take the charge -2, +2 and +3, at which it wasn't strained.", "All the methods share a supercell and k-point that needn't have the host's symmetry. Where an unpaired electron has nearly equal orbitals to choose from, that can pick one or turn the dipole."], "host_crystal": {"space_group": "R-3c", "a_b_c_Å": {"HSE06": [4.753, 4.753, 12.98], "DD-r²SCAN": [4.719, 4.719, 12.89], "r²SCAN": [4.759, 4.759, 12.996]}, "volume_per_atom_Å3": {"HSE06": 8.46, "DD-r²SCAN": 8.29, "r²SCAN": 8.5}, "bulk_modulus_GPa": {"HSE06": 258, "DD-r²SCAN": 277, "r²SCAN": 255}, "elastic_constants_in_HSE06_GPa": {"C11": 500, "C12": 166, "C13": 121, "C14": 21, "C24": -21, "C33": 503, "C44": 150, "C56": 21, "C66": 167}, "band_gap_eV": {"HSE06": 8.17, "DD-r²SCAN": 10.51, "r²SCAN": 7.15}, "gap_under_pressure_meV_per_GPa": {"HSE06": 51.3, "DD-r²SCAN": 50.2, "r²SCAN": 49.6, "G₀W₀": 56.8}, "dipole_to_add_per_unit_charge_for_the_conduction_band_in_HSE06_eV": [17.6, 17.6, 5.3, 0.0, 0.0, 0.0]}, "states": [{"charge": 1, "net_spin_μB": 0, "structure_in_HSE06": {"point_group_within_0.1_Å": "3", "in_words": "One Zr has 6 O at 2.01 to 2.08 Å and 3 Al at 2.90 Å, and lies on a site of Al, which in the perfect crystal has 6 neighbours at a mean 1.91 Å. One La has 3 O at 2.13 Å, 3 O at 2.54 Å, 3 O at 2.78 Å and 6 Al at 3.07 to 3.08 Å, and lies 0.64 Å from a site of Al, which in the perfect crystal has 6 neighbours at a mean 1.91 Å. The host's other largest moves are O by 0.47 Å, O by 0.47 Å and O by 0.47 Å.", "nearest_atoms_Å": ["Zr 0.00 0.00 -1.64", "La 0.00 0.00 1.64", "O -0.80 -1.61 -2.52", "O 1.80 0.11 -2.52", "O -1.00 1.50 -2.52", "O -1.61 0.00 -0.32", "O 0.80 -1.39 -0.32", "O 0.81 1.39 -0.32", "O -0.97 1.89 1.86", "O -1.15 -1.78 1.86", "O 2.12 -0.10 1.86", "O 0.72 -1.44 3.90", "O 0.88 1.34 3.90", "O -1.60 0.10 3.90", "Al -2.47 1.43 -1.15", "Al 0.00 -2.85 -1.15", "Al 2.47 1.43 -1.15", "Al -2.46 -1.44 0.51", "Al 2.48 -1.41 0.51", "Al -0.01 2.85 0.51"]}, "Bader_charges_and_volumes_in_HSE06": "Zr +2.72 e and 9.2 Å³; La +2.09 e and 14.6 Å³; the perfect host's Al +2.59 e and 3.1 Å³; the perfect host's O -1.72 e and 12.0 Å³", "elastic_dipole_eV": {"HSE06": [50.4, 50.4, 38.2, 0.0, 0.0, 0.0], "DD-r²SCAN": [54.6, 54.6, 40.8, 0.0, 0.0, 0.0], "r²SCAN": [51.1, 51.1, 38.8, 0.0, 0.0, 0.0]}, "relaxation_volume_Å3": {"HSE06": 28.7, "DD-r²SCAN": 28.8, "r²SCAN": 29.3}, "relaxation_volume_with_the_Fermi_level_at_the_conduction_band_Å3": {"HSE06": 36.9, "DD-r²SCAN": 36.8, "r²SCAN": 37.3}, "slopes_of_the_formation_energy": {"meV_per_%_of_biaxial_strain": {"(0 0 1)": {"HSE06": -824, "DD-r²SCAN": -896, "r²SCAN": -838}}, "meV_per_%_of_strain_under_uniaxial_stress": {"[1 0 0], [0 1 0], [1 1 0]": {"HSE06": -289, "DD-r²SCAN": -316, "r²SCAN": -296}}}}, {"charge": 0, "net_spin_μB": 1, "structure_in_HSE06": {"point_group_within_0.04_Å": "3", "in_words": "One Zr has 6 O at 2.07 to 2.13 Å and 3 Al at 2.89 Å, and lies on a site of Al, which in the perfect crystal has 6 neighbours at a mean 1.91 Å. One La has 3 O at 2.15 Å, 3 O at 2.48 Å, 3 O at 2.95 Å, 3 Al at 3.03 Å and 1 Zr at 3.04 Å, and lies 0.45 Å from a site of Al, which in the perfect crystal has 6 neighbours at a mean 1.91 Å. The host's other largest moves are O by 0.46 Å, O by 0.46 Å and O by 0.46 Å. The largest moments, in μB, are 0.61 on Zr and 0.11 on La.", "nearest_atoms_Å": ["Zr 0.00 0.00 -1.52", "La 0.00 0.00 1.52", "O -0.81 -1.67 -2.45", "O 1.85 0.13 -2.45", "O -1.04 1.54 -2.45", "O -1.72 -0.01 -0.27", "O 0.87 -1.48 -0.27", "O 0.85 1.49 -0.27", "O -0.95 1.88 1.94", "O -1.15 -1.77 1.94", "O 2.10 -0.11 1.94", "Al -2.47 1.43 -1.10", "Al 0.00 -2.86 -1.10", "Al 2.47 1.43 -1.10", "O 0.72 -1.45 3.98", "O 0.90 1.35 3.98", "O -1.61 0.10 3.98", "Al -2.49 -1.44 0.57", "Al 2.49 -1.43 0.57", "Al -0.01 2.88 0.57"]}, "Bader_charges_and_volumes_in_HSE06": "Zr +2.25 e and 10.6 Å³; La +2.03 e and 15.0 Å³", "elastic_dipole_eV": {"HSE06": [58.2, 58.2, 33.0, 0.0, 0.0, 0.0], "DD-r²SCAN": [63.0, 63.0, 35.1, 0.0, 0.0, 0.0], "r²SCAN": [58.7, 58.7, 33.1, 0.0, 0.0, 0.0]}, "relaxation_volume_Å3": {"HSE06": 30.6, "DD-r²SCAN": 30.7, "r²SCAN": 31.1}, "slopes_of_the_formation_energy": {"meV_per_%_of_biaxial_strain": {"(0 0 1)": {"HSE06": -1005, "DD-r²SCAN": -1090, "r²SCAN": -1018}}, "meV_per_%_of_strain_under_uniaxial_stress": {"[1 0 0], [0 1 0], [1 1 0]": {"HSE06": -352, "DD-r²SCAN": -385, "r²SCAN": -359}}}}, {"charge": -1, "net_spin_μB": 2, "structure_in_HSE06": {"point_group_within_0.04_Å": "1", "in_words": "One Zr has 6 O at 2.08 to 2.24 Å, 1 La at 2.78 Å and 3 Al at 2.83 to 2.89 Å, and lies on a site of Al, which in the perfect crystal has 6 neighbours at a mean 1.91 Å. One La has 3 O at 2.16 to 2.20 Å, 3 O at 2.40 to 2.50 Å, 1 Zr at 2.78 Å and 3 Al at 3.00 to 3.04 Å, and lies 0.40 Å from a site of Al, which in the perfect crystal has 6 neighbours at a mean 1.91 Å. The host's other largest moves are O by 0.55 Å, O by 0.45 Å, O by 0.43 Å and O by 0.33 Å. The largest moments, in μB, are 1.09 on Zr and 0.35 on La.", "nearest_atoms_Å": ["Zr -1.13 -0.66 -0.48", "La 1.13 0.66 0.48", "O -0.32 -2.40 -1.26", "O -0.24 0.95 -1.47", "O -3.07 -0.47 -1.32", "O 0.11 -1.11 1.18", "O 0.23 2.59 0.95", "O -2.01 0.67 1.04", "O 3.27 0.59 0.95", "O -2.03 -2.06 1.02", "O 2.09 -0.57 -1.38", "O 1.98 2.13 -1.35", "Al -1.22 -0.78 2.35", "Al -1.18 -3.45 0.12", "Al -3.59 0.75 0.08", "Al 3.66 -0.67 -0.44", "Al 1.18 3.52 -0.45", "Al 1.21 0.81 -2.56"]}, "Bader_charges_and_volumes_in_HSE06": "Zr +1.83 e and 11.7 Å³; La +1.86 e and 15.4 Å³", "elastic_dipole_eV": {"HSE06": [58.9, 64.9, 40.9, -8.3, -1.7, -3.2], "DD-r²SCAN": [63.3, 70.1, 43.6, -8.9, -1.8, -3.5], "r²SCAN": [59.2, 65.2, 40.7, -8.5, -1.9, -3.3]}, "relaxation_volume_Å3": {"HSE06": 33.8, "DD-r²SCAN": 33.9, "r²SCAN": 34.2}, "relaxation_volume_with_the_Fermi_level_at_the_conduction_band_Å3": {"HSE06": 25.6, "DD-r²SCAN": 25.8, "r²SCAN": 26.3}, "slopes_of_the_formation_energy": {"meV_per_%_of_biaxial_strain": {"(0 0 1)": {"HSE06": -1041, "DD-r²SCAN": -1123, "r²SCAN": -1052}}, "meV_per_%_of_strain_under_uniaxial_stress": {"[1 0 0]": {"HSE06": -341, "DD-r²SCAN": -369, "r²SCAN": -349}, "[0 1 0]": {"HSE06": -410, "DD-r²SCAN": -446, "r²SCAN": -416}, "[1 1 0]": {"HSE06": -343, "DD-r²SCAN": -374, "r²SCAN": -349}}}}], "levels": [{"transition": "(+1/0)", "above_the_valence_band_eV": {"HSE06": 6.15, "DD-r²SCAN": 7.24, "r²SCAN": 5.31}, "growth_of_its_distance_from_the_valence_band_meV_per_GPa": {"HSE06": 12, "DD-r²SCAN": 12, "r²SCAN": 11}, "growth_of_its_distance_from_the_conduction_band_meV_per_GPa": {"HSE06": 39, "DD-r²SCAN": 38, "r²SCAN": 38}}, {"transition": "(0/-1)", "notes": ["These charges' lowest forms are different centres, on unlike sites, along unlike axes or with their parts exchanged. So this level and its shifts hold only if the defect can move from one to the other."], "above_the_valence_band_eV": {"HSE06": 7.02, "DD-r²SCAN": 8.24, "r²SCAN": 6.17}, "growth_of_its_distance_from_the_valence_band_meV_per_GPa": {"HSE06": 20, "DD-r²SCAN": 20, "r²SCAN": 20}, "growth_of_its_distance_from_the_conduction_band_meV_per_GPa": {"HSE06": 31, "DD-r²SCAN": 31, "r²SCAN": 30}}], "agreement_of_the_methods": "Each of the defect's volumes and slopes has 3 methods. Of the 17 that aren't close to zero, they agree on every sign, and their range is a median 7% of the largest size. They agree on the order of the charges' volumes.", "series_in_HSE06": {"hydrostatic_pressure": {"volume_change_%": [-1.5, 0.0, 1.5], "pressure_GPa": [3.99, 0.0, -3.74], "band_gap_eV": [8.369, 8.17, 7.973], "charge_+1": {"change_in_formation_energy_meV": [700, 0, -679], "the_same_at_the_conduction_band_meV": [899, 0, -876], "mean_distance_from_Zr_to_its_6_nearest_O_Å": [2.037, 2.045, 2.052], "mean_distance_from_La_to_its_3_nearest_O_Å": [2.123, 2.131, 2.14]}, "charge_0": {"change_in_formation_energy_meV": [749, 0, -728], "mean_distance_from_Zr_to_its_6_nearest_O_Å": [2.091, 2.1, 2.109], "mean_distance_from_La_to_its_3_nearest_O_Å": [2.141, 2.15, 2.16]}, "charge_-1": {"change_in_formation_energy_meV": [826, 0, -807], "mean_distance_from_Zr_to_its_6_nearest_O_Å": [2.132, 2.141, 2.15], "mean_distance_from_La_to_its_4_nearest_O_Å": [2.223, 2.234, 2.244]}, "(+1/0)_above_the_valence_band_eV": [6.199, 6.15, 6.101], "(0/-1)_between_different_centres_above_the_valence_band_eV": [7.1, 7.023, 6.943]}, "biaxial_strain_on_(0 0 1)": {"strain_%": [-2.0, -1.0, 0.0, 1.0, 2.0], "stress_GPa": [-13.01, -6.29, 0.0, 5.88, 11.37], "volume_change_per_unit_strain": 1.52, "band_gap_eV": [8.594, 8.408, 8.17, 7.843, 7.519], "rise_of_the_valence_top_beyond_its_mean_slope_meV": [222, 88, 0, -2, -6], "charge_+1": {"change_in_formation_energy_meV": [1939, 928, 0, -806, -1582], "the_same_at_the_conduction_band_meV": [2363, 1166, 0, -1133, -2233], "mean_distance_from_Zr_to_its_6_nearest_O_Å": [2.026, 2.035, 2.045, 2.054, 2.064], "mean_distance_from_La_to_its_3_nearest_O_Å": [2.105, 2.118, 2.131, 2.144, 2.158]}, "charge_0": {"change_in_formation_energy_meV": [2076, 1022, 0, -989, -1946], "mean_distance_from_Zr_to_its_6_nearest_O_Å": [2.078, 2.089, 2.1, 2.111, 2.122], "mean_distance_from_La_to_its_3_nearest_O_Å": [2.127, 2.139, 2.15, 2.162, 2.174]}, "charge_-1": {"change_in_formation_energy_meV": [1898, 964, 0, -1028, -2032], "mean_distance_from_Zr_to_its_6_nearest_O_Å": [2.116, 2.129, 2.141, 2.154, 2.166], "mean_distance_from_La_to_its_4_nearest_O_Å": [2.212, 2.223, 2.234, 2.245, 2.256]}, "(+1/0)_above_the_valence_band_eV": [6.287, 6.244, 6.15, 5.967, 5.786], "(0/-1)_between_different_centres_above_the_valence_band_eV": [6.844, 6.965, 7.023, 6.984, 6.938]}, "uniaxial_stress_along_[1 0 0]_unless_another_is_named": {"strain_%": [-1.0, 0.0, 1.0], "stress_GPa": [-4.3, 0.0, 4.23], "volume_change_per_unit_strain": 0.53, "band_gap_eV": [8.242, 8.17, 8.053], "rise_of_the_valence_top_beyond_its_mean_slope_meV": [40, 0, 0], "charge_+1": {"change_in_formation_energy_meV": [331, 0, -286], "the_same_at_the_conduction_band_meV": [403, 0, -403], "mean_distance_from_Zr_to_its_6_nearest_O_Å": [2.042, 2.045, 2.048], "mean_distance_from_La_to_its_3_nearest_O_Å": [2.127, 2.131, 2.136]}, "charge_0": {"change_in_formation_energy_meV": [353, 0, -351], "mean_distance_from_Zr_to_its_6_nearest_O_Å": [2.096, 2.1, 2.104], "mean_distance_from_La_to_its_3_nearest_O_Å": [2.146, 2.15, 2.154]}, "charge_-1": {"direction": ["[1 0 0]", null, "[0 1 0]"], "change_in_formation_energy_meV": [302, 0, -415], "mean_distance_from_Zr_to_its_6_nearest_O_Å": [2.137, 2.141, 2.145], "mean_distance_from_La_to_its_4_nearest_O_Å": [2.228, 2.234, 2.239]}, "(+1/0)_above_the_valence_band_eV": [6.172, 6.15, 6.085], "(0/-1)_between_different_centres_above_the_valence_band_eV": [6.972, 7.023, 6.959]}}, "run_times": ["HSE06 relaxation and search for lower states of the perfect supercell, in the DFT code (190 atoms): 35 s on one H200.", "HSE06 relaxation and search for lower states, in the DFT code, 3 runs (190 atoms): 31 to 42 s each on one H100.", "HSE06 relaxations and searches for lower states under strain of the perfect supercell, in the DFT code (190 atoms): 43 s on one H100.", "HSE06 relaxations and searches for lower states under strain of the perfect supercell, in the DFT code, 3 runs (190 atoms): 38 to 74 s each on one H200.", "HSE06 relaxations and searches for lower states under strain, in the DFT code, 3 runs (190 atoms): 154 to 262 s each on one H100.", "DD-r²SCAN relaxation and search for lower states of the perfect supercell, in the DFT code (190 atoms): 36 s on one H200.", "DD-r²SCAN relaxation and search for lower states, in the DFT code, 3 runs (190 atoms): 41 to 57 s each on one H100.", "r²SCAN relaxation and search for lower states of the perfect supercell, in the DFT code (190 atoms): 118 s on 8 vCPUs (AMD EPYC).", "r²SCAN relaxation and search for lower states, in the DFT code, 3 runs (190 atoms): 215 to 411 s each on 8 vCPUs (AMD EPYC 9755)."]}